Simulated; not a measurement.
{"material": "R-3m MgB₉N(10-11) on I4/mmm Bi₂O₂Se(112)", "family": "junctions of semiconductors and insulators", "design": {"substrate": "Bi2O2Se", "film": "MgB9N", "fit": 1}, "method": "One abrupt interface between two stoichiometric slabs in vacuum, at 0 K, with the film strained to the substrate. Indices are on the axes of each space group's standard setting. Each crystal was relaxed beforehand in r²SCAN+rVV10 in VASP. The learned potential PET-MAD ranked its faces and endings, and with D3 chose the arrangement, and but for magnetic metals and some other magnets set the film's thinning and inner displacements and each slab's far face, which DFT holds as they are. r²SCAN+rVV10 in our DFT code (PAW, 480 eV, dipole correction) relaxed up to 6 Å on each side of the interface, and the same atoms of each slab alone, for up to three pairs of endings. The values are those of the pair whose joined cell has the lowest energy in that DFT, once their unlike far faces are allowed for. The joined cells have the same atoms, and what one far face costs more than another is taken from single points of the same method, on slabs as wide as one repeat of the ending, which have those far faces, as the potential relaxed them, under the same top. Band edges are those of the unstrained bulk crystals in HSE06, plus any spin–orbit shift, lined up by the atoms' potentials in each slab's middle, and followed to the interface along any field there. The spin–orbit shifts of Bi₂O₂Se are HSE06's own, on that build. They're how far the whole zone's edges move, against the mean potential, when the coupling is turned on.", "check_against_measurements": {"summary": "The valence offsets were compared with published measurements on 103 pairs, whatever face was measured, and the conduction offsets on 40, many of them derived from measured gaps. They were 0.91 and 0.93 eV off (root mean square). Half of the valence offsets were within 0.38 eV, but 19 missed by over 1 eV, and the worst by 3.9 eV. Sorted afterwards, those with a face that is said to be made neutral by a partly filled plane, or with a warning of a field, did no better than predicting no change, and those with a gap of over 6 eV were about 1.2 eV off. The work and the dipole are unchecked. About a fifth of the library was added after this comparison: most of its magnets, ordered alloys and semimetals, every crystal of over 24 atoms, and those with Pr, Nd or a noble gas.", "properties": {"valence offset": {"bar": "missed, with a mean error in a change of 0.92 eV, against a bar of 0.35 and 1.76 for predicting no change", "least_change_taken_as_resolved": "0.95 eV"}, "conduction offset": {"bar": "missed, with a mean error in a change of 0.70 eV, against a bar of 0.35 and 1.42 for predicting no change", "least_change_taken_as_resolved": "0.95 eV"}}}, "known_limit": "Our DFT code often warns that a k-mesh, which is shifted off Γ, lacks the crystal's symmetry. For 107 bulk crystals with that warning, the HSE06 gaps were within 0.1 eV of VASP's. Its effect on the slabs is untested.", "warnings": ["Nothing tests how far the two crystals would react in time, or whether this interface could be grown. Other faces, endings or oxygen contents can give very different values."], "caution": "Some of these results are doubtful; see the notes after them.", "substrate": {"formula": "Bi2O2Se", "space_group": "I4/mmm", "lattice_lengths_A": [3.884, 3.884, 12.224], "face": "(112)", "cells_in_the_ending": 1, "outer_planes_before_relaxing": "Bi, O₂Se at 0.7 Å, Bi at 1.5 Å, Bi at 2.5 Å", "on_the_relaxed_bare_face": "each element's outermost atom lies at a depth of 0.0 Å for Bi, 0.4 Å for O and 0.4 Å for Se", "hse06_gap_eV": 0.86, "r2scan_rvv10_gap_without_spin_orbit_coupling_eV": 0.85, "spin_orbit_coupling_included": true, "bare_ionisation_energy_eV": 5.27, "bare_electron_affinity_eV": 4.41}, "film": {"formula": "MgB9N", "space_group": "R-3m", "lattice_lengths_A": [5.476, 5.476, 19.963], "face": "(10-11)", "cells_in_the_ending": 1, "outer_planes_before_relaxing": "B₄, N at 0.3 Å, MgB₅ at 0.9 Å, MgB₅ at 2.5 Å", "on_the_relaxed_bare_face": "each element's outermost atom lies at a depth of 0.0 Å for B, 0.1 Å for N and 0.2 Å for Mg", "note": "The lattice lengths are the unstrained crystal's, and the bare levels the strained film's.", "hse06_gap_eV": 2.35, "r2scan_rvv10_gap_without_spin_orbit_coupling_eV": 1.86, "spin_orbit_coupling_included": false, "bare_ionisation_energy_eV": 5.55, "bare_electron_affinity_eV": 3.19}, "fit": "2 cells of MgB₉N(10-11) on 2 of Bi₂O₂Se(112), with [1-210] along [1-10], in 73.6 Å² and 266 atoms; the film is strained by +0.3% and −2.0% in the plane and +0.5% along its normal", "values": {"valence_offset_eV": 0.18, "conduction_offset_eV": 1.68, "work_of_separation_J_per_m2": 1.68, "shortest_distance_across_A": 1.45, "interface_dipole_eV": 0.46, "alignment": "staggered (type II), with the lower conduction edge in Bi₂O₂Se and the higher valence edge in MgB₉N"}, "standard_errors": {}, "definitions": {"valence_offset_eV": "The film's valence edge less the substrate's.", "conduction_offset_eV": "The film's conduction edge less the substrate's.", "work_of_separation_J_per_m2": "The energy to part the interface into two relaxed slabs, with the film still strained.", "shortest_distance_across_A": "The shortest distance between an atom of the substrate and one of the film.", "interface_dipole_eV": "How far joining raises the film's levels against the substrate's, from where a common vacuum level puts them."}, "search": ["the learned potential PET-MAD, with D3's dispersion, relaxed 32 placings of 2 pairs of endings, and has a work of separation of 1.97 J/m² for this one", "Bi₂O₂Se ends, before relaxing and in one cell of its face, in Bi, O₂Se at 0.7 Å, Bi at 1.5 Å, Bi at 2.5 Å", "MgB₉N ends, before relaxing and in one cell of its face, in B₄, N at 0.3 Å, MgB₅ at 0.9 Å, MgB₅ at 2.5 Å"], "other_endings": ["in the same DFT with MgB₉N ending in MgB₅, B₃N at 0.9 Å, B at 1.0 Å, B₄ at 2.3 Å, which ranks 0.11 J/m² behind: valence offset +0.79 eV, conduction offset +2.28 eV, dipole +1.22 eV and work of separation 1.91 J/m², with a bare ionisation energy of 5.70 eV for MgB₉N and Mg–O nearest across (its joined cell's furthest atom, of Mg, moved 1.20 Å; less sure, for a field in a slab and states deep in a bare slab's gap)"], "bonding": "shortest distance across 1.45 Å (B–O, the film's atom first); contacts within 1.17 times their covalent radii and 0.7 Å of both atoms' shortest: B–O 2.7 per nm² at 1.45 Å, B–Se 2.7 per nm² at 2.12 Å, N–Bi 2.7 per nm² at 2.27 Å, B–Bi 2.7 per nm² at 2.70 Å", "structure": {"cell_A": [[5.494, 0.0, 0.0], [0.0, 13.402, 0.0], [0.0, 0.0, 53.76]], "symbols": "Bi O O Se Bi Bi O O Se Bi Bi O O Se Bi Bi O O Se Bi Bi O O Se Bi Bi O O Se Bi Bi O O Se Bi Bi O O Se Bi Bi O O Se Bi Bi O O Se Bi Bi O O Se Bi Bi O O Se Bi Bi O O Se Bi Bi O O Se Bi Bi O O Se Bi Bi O O Se Bi Bi O O Se Bi Bi O O Se Bi B B B B N Mg B B B B B B B B B B Mg N B B B B B B B B N Mg B B B B B B B B B B Mg N B B B B B B B B N Mg B B B B B B B B B B Mg N B B B B B B B B N Mg B B B B B B B B B B Mg N B B B B B B B B N Mg B B B B B B B B B B Mg N B B B B B B B B N Mg B B B B B B B B B B Mg N B B B B B B B B N Mg B B B B B B B B B B Mg N B B B B B B B B N Mg B B B B B B B B B B Mg N B B B B", "substrate_atoms": 90, "positions_from_the_learned_potential_A": [[2.74, 0.8, 7.18], [4.05, 5.79, 7.52], [1.43, 5.79, 7.52], [5.49, 2.23, 7.54], [2.74, 4.15, 8.15], [5.49, 6.31, 9.1], [1.4, 4.52, 9.92], [4.09, 4.52, 9.92], [2.75, 1.18, 9.9], [0.0, 2.85, 10.6], [2.75, 5.12, 11.7], [4.12, 3.41, 12.44], [1.37, 3.41, 12.44], [5.49, 0.05, 12.44], [2.75, 1.69, 13.17], [5.49, 3.99, 14.21], [1.37, 2.28, 14.94], [4.12, 2.28, 14.94], [2.75, 5.63, 14.94], [5.49, 0.57, 15.68], [2.75, 2.87, 16.71], [4.12, 1.15, 17.45], [1.37, 1.15, 17.45], [5.49, 4.5, 17.45], [2.75, 6.14, 18.18], [5.49, 1.74, 19.22], [1.37, 0.03, 19.95], [4.12, 0.03, 19.95], [2.75, 3.38, 19.95], [5.49, 5.01, 20.69], [2.75, 0.61, 21.72], [4.12, 5.6, 22.46], [1.37, 5.6, 22.46], [5.49, 2.25, 22.46], [2.69, 3.88, 23.16], [5.45, 6.15, 24.2], [1.25, 4.42, 24.81], [4.01, 4.41, 25.1], [2.7, 1.04, 24.91], [5.48, 2.76, 25.46], [2.67, 4.95, 26.95], [3.88, 3.29, 28.02], [1.25, 3.29, 27.17], [0.16, 13.09, 27.62], [2.32, 1.59, 27.91], [2.74, 7.5, 7.18], [4.05, 12.49, 7.52], [1.43, 12.5, 7.52], [5.49, 8.93, 7.54], [2.74, 10.85, 8.15], [5.49, 13.01, 9.1], [1.4, 11.22, 9.92], [4.09, 11.22, 9.92], [2.75, 7.88, 9.9], [0.0, 9.56, 10.6], [2.75, 11.82, 11.7], [4.12, 10.11, 12.44], [1.37, 10.11, 12.44], [5.49, 6.76, 12.44], [2.75, 8.39, 13.17], [5.49, 10.69, 14.21], [1.37, 8.98, 14.94], [4.12, 8.98, 14.94], [2.75, 12.33, 14.94], [5.49, 7.27, 15.68], [2.75, 9.57, 16.71], [4.12, 7.85, 17.45], [1.37, 7.85, 17.45], [5.49, 11.2, 17.45], [2.75, 12.84, 18.18], [5.49, 8.44, 19.22], [1.37, 6.73, 19.95], [4.12, 6.73, 19.95], [2.75, 10.08, 19.95], [5.49, 11.72, 20.69], [2.75, 7.32, 21.72], [4.12, 12.3, 22.46], [1.37, 12.3, 22.46], [5.49, 8.95, 22.46], [2.81, 10.58, 23.16], [0.04, 12.85, 24.2], [1.48, 11.11, 25.1], [4.24, 11.13, 24.82], [2.78, 7.74, 24.91], [0.01, 9.46, 25.47], [2.82, 11.65, 26.95], [4.23, 9.98, 27.17], [1.6, 9.99, 28.02], [5.32, 6.39, 27.61], [3.15, 8.29, 27.91], [1.36, 6.62, 46.58], [4.91, 4.23, 46.52], [3.31, 4.24, 46.52], [1.36, 9.58, 46.48], [4.11, 7.61, 46.33], [4.11, 9.59, 46.13], [0.46, 5.35, 45.91], [2.27, 5.36, 45.91], [5.34, 7.08, 45.84], [2.87, 7.08, 45.84], [1.36, 8.08, 45.79], [1.36, 5.01, 44.39], [2.82, 6.06, 44.32], [5.4, 6.06, 44.32], [2.24, 7.76, 44.25], [0.48, 7.76, 44.25], [4.11, 3.56, 44.12], [4.11, 5.61, 43.67], [1.36, 3.58, 43.57], [3.24, 8.81, 43.42], [4.98, 8.81, 43.42], [1.36, 6.48, 43.38], [4.11, 5.58, 42.17], [4.98, 9.93, 42.11], [3.24, 9.94, 42.11], [4.11, 8.47, 41.97], [1.36, 6.46, 41.86], [1.37, 8.47, 41.35], [3.23, 4.29, 41.26], [4.99, 4.29, 41.26], [2.65, 5.98, 41.21], [0.07, 5.98, 41.2], [4.11, 7.03, 41.14], [4.11, 3.96, 39.77], [0.07, 5.01, 39.71], [2.65, 5.01, 39.71], [4.99, 6.7, 39.65], [3.23, 6.7, 39.65], [4.11, 9.23, 39.57], [1.36, 4.53, 39.05], [1.36, 9.22, 38.94], [0.49, 7.76, 38.8], [2.24, 7.75, 38.8], [4.11, 5.41, 38.74], [1.36, 4.5, 37.53], [2.24, 8.86, 37.47], [0.49, 8.86, 37.47], [1.36, 7.4, 37.33], [4.11, 5.39, 37.22], [4.11, 7.39, 36.71], [3.23, 9.92, 36.62], [4.99, 9.92, 36.62], [5.4, 4.91, 36.57], [2.82, 4.91, 36.57], [1.36, 5.96, 36.5], [4.11, 9.58, 35.13], [2.82, 3.94, 35.07], [5.4, 3.93, 35.07], [2.24, 5.63, 35.01], [0.48, 5.62, 35.01], [1.36, 8.15, 34.93], [4.11, 3.46, 34.41], [4.11, 8.15, 34.3], [3.23, 6.68, 34.16], [4.98, 6.68, 34.16], [1.36, 4.34, 34.1], [4.15, 3.44, 32.89], [4.96, 7.81, 32.84], [3.22, 7.81, 32.86], [4.12, 6.32, 32.72], [1.4, 4.31, 32.59], [1.39, 6.34, 32.2], [0.44, 8.87, 31.98], [2.2, 8.87, 32.02], [2.7, 3.85, 31.96], [0.12, 3.86, 31.9], [4.17, 4.89, 31.86], [1.33, 8.56, 30.48], [2.8, 9.56, 30.51], [5.34, 9.54, 30.37], [5.06, 4.58, 30.31], [3.25, 4.54, 30.38], [4.13, 6.99, 30.47], [4.03, 8.97, 29.91], [1.53, 7.04, 29.89], [0.53, 5.7, 29.45], [2.22, 5.67, 29.75], [1.35, 10.03, 29.44], [4.11, 13.32, 46.58], [2.16, 10.93, 46.52], [0.57, 10.94, 46.52], [4.1, 2.88, 46.48], [1.36, 0.91, 46.33], [1.37, 2.89, 46.13], [3.21, 12.05, 45.91], [5.01, 12.06, 45.91], [2.6, 0.38, 45.84], [0.12, 0.38, 45.84], [4.11, 1.38, 45.79], [4.11, 11.71, 44.39], [0.07, 12.76, 44.32], [2.65, 12.76, 44.32], [4.99, 1.06, 44.25], [3.23, 1.06, 44.25], [1.36, 10.26, 44.12], [1.36, 12.31, 43.67], [4.11, 10.28, 43.57], [0.49, 2.11, 43.42], [2.23, 2.1, 43.42], [4.11, 13.18, 43.38], [1.36, 12.28, 42.17], [2.24, 3.23, 42.11], [0.49, 3.24, 42.11], [1.36, 1.77, 41.97], [4.11, 13.16, 41.86], [4.11, 1.76, 41.35], [0.48, 10.99, 41.26], [2.25, 10.99, 41.26], [5.4, 12.68, 41.21], [2.82, 12.68, 41.2], [1.36, 0.33, 41.14], [1.37, 10.66, 39.77], [2.82, 11.71, 39.71], [5.4, 11.71, 39.71], [2.24, 13.4, 39.65], [0.48, 13.4, 39.65], [1.36, 2.53, 39.57], [4.11, 11.23, 39.05], [4.11, 2.52, 38.94], [3.23, 1.06, 38.8], [4.98, 1.05, 38.8], [1.36, 12.11, 38.74], [4.11, 11.2, 37.53], [4.98, 2.16, 37.47], [3.24, 2.16, 37.47], [4.11, 0.7, 37.33], [1.36, 12.09, 37.22], [1.37, 0.69, 36.71], [0.48, 3.22, 36.62], [2.25, 3.22, 36.62], [2.65, 11.61, 36.57], [0.07, 11.61, 36.57], [4.11, 12.66, 36.5], [1.37, 2.88, 35.13], [0.07, 10.64, 35.07], [2.65, 10.63, 35.07], [4.99, 12.33, 35.01], [3.23, 12.32, 35.01], [4.11, 1.45, 34.93], [1.36, 10.16, 34.41], [1.36, 1.45, 34.3], [0.49, 13.38, 34.16], [2.24, 13.38, 34.16], [4.11, 11.04, 34.1], [1.32, 10.14, 32.89], [2.25, 1.11, 32.86], [0.51, 1.11, 32.84], [1.35, 13.02, 32.72], [4.08, 11.02, 32.59], [4.08, 13.04, 32.19], [3.28, 2.17, 32.02], [5.04, 2.17, 31.98], [5.35, 10.56, 31.9], [2.78, 10.55, 31.96], [1.31, 11.59, 31.86], [4.15, 1.86, 30.48], [0.14, 2.84, 30.37], [2.68, 2.86, 30.51], [2.22, 11.24, 30.38], [0.42, 11.27, 30.31], [1.35, 0.29, 30.47], [1.45, 2.27, 29.91], [3.94, 0.34, 29.89], [3.26, 12.37, 29.75], [4.94, 12.39, 29.46], [4.13, 3.33, 29.44]], "relaxed_positions_A": [[2.74, 0.8, 7.18], [4.05, 5.79, 7.52], [1.43, 5.79, 7.52], [5.49, 2.23, 7.54], [2.74, 4.15, 8.15], [5.49, 6.31, 9.1], [1.4, 4.52, 9.92], [4.09, 4.52, 9.92], [2.75, 1.18, 9.9], [0.0, 2.85, 10.6], [2.75, 5.12, 11.7], [4.12, 3.41, 12.44], [1.37, 3.41, 12.44], [5.49, 0.05, 12.44], [2.75, 1.69, 13.17], [5.49, 3.99, 14.21], [1.37, 2.28, 14.94], [4.12, 2.28, 14.94], [2.75, 5.63, 14.94], [5.49, 0.57, 15.68], [2.75, 2.87, 16.71], [4.12, 1.15, 17.45], [1.37, 1.15, 17.45], [5.49, 4.5, 17.45], [2.75, 6.14, 18.18], [5.49, 1.74, 19.22], [1.37, 0.03, 19.95], [4.12, 0.03, 19.95], [2.75, 3.38, 19.95], [5.49, 5.01, 20.69], [2.75, 0.61, 21.72], [4.12, 5.6, 22.46], [1.37, 5.6, 22.46], [5.49, 2.25, 22.46], [2.68, 3.89, 23.24], [5.43, 6.17, 24.2], [1.2, 4.43, 24.81], [3.99, 4.45, 25.1], [2.69, 1.08, 24.84], [5.43, 2.81, 25.49], [2.62, 4.99, 27.11], [3.88, 3.29, 28.04], [1.23, 3.32, 27.19], [0.13, 13.09, 27.62], [2.3, 1.61, 27.9], [2.74, 7.5, 7.18], [4.05, 12.49, 7.52], [1.43, 12.5, 7.52], [5.49, 8.93, 7.54], [2.74, 10.85, 8.15], [5.49, 13.01, 9.1], [1.4, 11.22, 9.92], [4.09, 11.22, 9.92], [2.75, 7.88, 9.9], [0.0, 9.56, 10.6], [2.75, 11.82, 11.7], [4.12, 10.11, 12.44], [1.37, 10.11, 12.44], [5.49, 6.76, 12.44], [2.75, 8.39, 13.17], [5.49, 10.69, 14.21], [1.37, 8.98, 14.94], [4.12, 8.98, 14.94], [2.75, 12.33, 14.94], [5.49, 7.27, 15.68], [2.75, 9.57, 16.71], [4.12, 7.85, 17.45], [1.37, 7.85, 17.45], [5.49, 11.2, 17.45], [2.75, 12.84, 18.18], [5.49, 8.44, 19.22], [1.37, 6.73, 19.95], [4.12, 6.73, 19.95], [2.75, 10.08, 19.95], [5.49, 11.72, 20.69], [2.75, 7.32, 21.72], [4.12, 12.3, 22.46], [1.37, 12.3, 22.46], [5.49, 8.95, 22.46], [2.81, 10.59, 23.24], [0.06, 12.87, 24.2], [1.5, 11.15, 25.1], [4.29, 11.14, 24.81], [2.8, 7.78, 24.84], [0.06, 9.52, 25.49], [2.87, 11.69, 27.11], [4.26, 10.02, 27.19], [1.6, 9.99, 28.04], [5.35, 6.39, 27.62], [3.18, 8.31, 27.9], [1.36, 6.6, 46.62], [4.91, 4.22, 46.56], [3.32, 4.22, 46.56], [1.36, 9.57, 46.52], [4.11, 7.59, 46.37], [4.11, 9.57, 46.17], [0.46, 5.34, 45.95], [2.27, 5.34, 45.95], [5.35, 7.06, 45.88], [2.87, 7.07, 45.88], [1.36, 8.06, 45.83], [1.37, 5.0, 44.43], [2.82, 6.05, 44.36], [5.4, 6.04, 44.36], [2.25, 7.74, 44.29], [0.48, 7.74, 44.29], [4.11, 3.55, 44.16], [4.11, 5.59, 43.71], [1.37, 3.56, 43.61], [3.24, 8.79, 43.45], [4.98, 8.79, 43.45], [1.37, 6.46, 43.42], [4.11, 5.56, 42.21], [4.99, 9.92, 42.15], [3.24, 9.92, 42.15], [4.11, 8.45, 42.01], [1.36, 6.44, 41.9], [1.37, 8.45, 41.38], [3.23, 4.27, 41.3], [5.0, 4.27, 41.3], [2.65, 5.96, 41.24], [0.08, 5.96, 41.24], [4.11, 7.02, 41.18], [4.11, 3.94, 39.81], [0.08, 4.99, 39.74], [2.65, 4.99, 39.74], [4.99, 6.68, 39.69], [3.23, 6.68, 39.69], [4.11, 9.21, 39.61], [1.37, 4.51, 39.09], [1.37, 9.2, 38.98], [0.49, 7.74, 38.84], [2.24, 7.74, 38.84], [4.11, 5.4, 38.78], [1.37, 4.49, 37.57], [2.24, 8.84, 37.51], [0.49, 8.85, 37.51], [1.36, 7.38, 37.37], [4.11, 5.37, 37.26], [4.12, 7.38, 36.75], [3.23, 9.9, 36.66], [5.0, 9.9, 36.66], [5.4, 4.89, 36.61], [2.82, 4.89, 36.6], [1.36, 5.94, 36.54], [4.11, 9.57, 35.17], [2.82, 3.92, 35.11], [5.4, 3.92, 35.11], [2.25, 5.61, 35.05], [0.48, 5.61, 35.05], [1.36, 8.14, 34.97], [4.11, 3.44, 34.45], [4.11, 8.13, 34.34], [3.24, 6.67, 34.2], [4.99, 6.66, 34.2], [1.37, 4.32, 34.14], [4.15, 3.41, 32.92], [4.96, 7.8, 32.87], [3.23, 7.8, 32.88], [4.12, 6.28, 32.76], [1.4, 4.31, 32.62], [1.4, 6.33, 32.23], [0.44, 8.85, 32.0], [2.21, 8.85, 32.03], [2.69, 3.83, 31.98], [0.12, 3.83, 31.93], [4.16, 4.86, 31.88], [1.33, 8.53, 30.49], [2.8, 9.53, 30.52], [5.34, 9.52, 30.4], [5.07, 4.54, 30.33], [3.24, 4.51, 30.41], [4.14, 6.96, 30.5], [4.04, 8.95, 29.91], [1.56, 7.01, 29.91], [0.53, 5.67, 29.49], [2.27, 5.65, 29.7], [1.35, 10.01, 29.47], [4.11, 13.3, 46.62], [2.16, 10.92, 46.56], [0.57, 10.92, 46.56], [4.11, 2.87, 46.52], [1.36, 0.89, 46.37], [1.37, 2.87, 46.17], [3.21, 12.04, 45.95], [5.02, 12.04, 45.95], [2.6, 0.36, 45.88], [0.13, 0.37, 45.88], [4.11, 1.36, 45.83], [4.11, 11.7, 44.43], [0.08, 12.75, 44.36], [2.66, 12.74, 44.36], [4.99, 1.04, 44.29], [3.23, 1.04, 44.29], [1.37, 10.25, 44.16], [1.37, 12.29, 43.71], [4.11, 10.26, 43.61], [0.49, 2.09, 43.45], [2.24, 2.09, 43.45], [4.11, 13.16, 43.42], [1.37, 12.26, 42.21], [2.24, 3.22, 42.15], [0.49, 3.22, 42.15], [1.36, 1.75, 42.01], [4.11, 13.14, 41.9], [4.12, 1.75, 41.38], [0.48, 10.97, 41.3], [2.25, 10.98, 41.3], [5.4, 12.66, 41.24], [2.82, 12.66, 41.24], [1.36, 0.31, 41.18], [1.37, 10.64, 39.81], [2.82, 11.7, 39.74], [5.4, 11.69, 39.74], [2.25, 13.38, 39.69], [0.48, 13.38, 39.69], [1.36, 2.51, 39.61], [4.11, 11.22, 39.09], [4.11, 2.5, 38.98], [3.24, 1.04, 38.84], [4.99, 1.04, 38.84], [1.37, 12.1, 38.78], [4.11, 11.19, 37.57], [4.99, 2.14, 37.51], [3.24, 2.15, 37.51], [4.11, 0.68, 37.37], [1.36, 12.07, 37.26], [1.37, 0.67, 36.75], [0.48, 3.2, 36.66], [2.25, 3.2, 36.66], [2.65, 11.59, 36.61], [0.08, 11.59, 36.6], [4.11, 12.64, 36.54], [1.37, 2.87, 35.17], [0.08, 10.62, 35.11], [2.65, 10.62, 35.11], [4.99, 12.31, 35.05], [3.23, 12.31, 35.05], [4.11, 1.44, 34.97], [1.37, 10.14, 34.45], [1.37, 1.43, 34.34], [0.49, 13.37, 34.2], [2.24, 13.36, 34.2], [4.11, 11.02, 34.14], [1.33, 10.11, 32.92], [2.25, 1.1, 32.88], [0.52, 1.1, 32.87], [1.36, 12.98, 32.76], [4.08, 11.01, 32.62], [4.08, 13.03, 32.23], [3.27, 2.15, 32.03], [5.04, 2.15, 32.0], [5.35, 10.53, 31.93], [2.79, 10.53, 31.98], [1.31, 11.56, 31.88], [4.15, 1.83, 30.49], [0.14, 2.82, 30.4], [2.68, 2.83, 30.52], [2.23, 11.21, 30.41], [0.41, 11.24, 30.33], [1.34, 0.26, 30.5], [1.44, 2.25, 29.91], [3.92, 0.31, 29.92], [3.21, 12.35, 29.7], [4.95, 12.37, 29.49], [4.13, 3.31, 29.47]], "largest_force_eV_per_A": 0.048}, "notes_on_the_results": {"warnings": ["The slab of MgB₉N carries a field, by which its levels are put 0.26 eV lower at the interface than in its middle. The values are less sure for that.", "Alone, the slab of MgB₉N has states deep in its gap, as a face that isn't fully reconstructed does. Its bare levels, the dipole and the work may therefore be far from a real surface's, and so may the line-up where the crystals hardly bond.", "The joined cell has next to no gap in r²SCAN, so the offsets depend on how the states there are filled.", "The comparison with measurements ranked the pairs of endings by their works of separation less the learned potential's costs of cutting their faces, and wasn't repeated with this ranking.", "The comparison with measurements had no search of the whole zone, and took every spin–orbit shift from r²SCAN, so it doesn't test how the edges of Bi₂O₂Se are found here."]}, "run_times": ["structure search with the learned potential PET-MAD and D3 (266 atoms): 928 s on 16 vCPUs (AMD EPYC).", "r²SCAN+rVV10 potentials and edges of a bulk crystal in our DFT code, 2 runs (5 to 22 atoms): 4 to 5 s each on 16 vCPUs (AMD EPYC).", "HSE06 band edges of a bulk crystal in our DFT code, 2 runs (5 to 22 atoms): 6 to 10 s each on 16 vCPUs (AMD EPYC, Intel Xeon).", "r²SCAN+rVV10 relaxation of a slab in our DFT code, 5 runs (90 to 266 atoms): 95 to 889 s each on 16 vCPUs (AMD EPYC).", "r²SCAN+rVV10 single point of a slab in our DFT code, 5 runs (90 to 266 atoms): 54 to 245 s each on 16 vCPUs (AMD EPYC, Intel Xeon).", "r²SCAN+rVV10 single points of two or three slabs that differ in their far faces, for the ranking, in our DFT code (88 to 110 atoms): 90 s on 16 vCPUs (Intel Xeon).", "HSE06 band edges of Bi₂O₂Se, at listed points and over the zone, in our DFT code (5 atoms): 14 s on 16 vCPUs (AMD EPYC).", "HSE06 band edges of Bi₂O₂Se over the zone, without and with spin–orbit coupling, each started from r²SCAN, in our DFT code (5 atoms): 34 s on 16 vCPUs (Intel Xeon).", "HSE06 band edges of MgB₉N, at listed points and over the zone, in our DFT code (22 atoms): 15 s on 16 vCPUs (AMD EPYC)."]}